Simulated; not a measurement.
{"material": "P6₃/mmc Li₃P(10-11) on P6₃mc ZnO(10-10)", "family": "junctions of semiconductors and insulators", "design": {"substrate": "ZnO", "film": "Li3P", "fit": 1}, "method": "One abrupt interface between two stoichiometric slabs in vacuum, at 0 K, with the film strained to the substrate. Indices are on the axes of each space group's standard setting. Each crystal was relaxed beforehand in r²SCAN+rVV10 in VASP. The learned potential PET-MAD ranked its faces and endings, and with D3 chose the arrangement, and but for magnetic metals and some other magnets set the film's thinning and inner displacements and each slab's far face, which DFT holds as they are. r²SCAN+rVV10 in our DFT code (PAW, 480 eV, dipole correction) relaxed up to 6 Å on each side of the interface, and the same atoms of each slab alone, for up to three pairs of endings. The values are those of the pair with the highest work of separation less the cost of its two cuts, which is the potential's less what the bare slabs gain in DFT. Band edges are those of the unstrained bulk crystals in HSE06, plus any spin–orbit shift from r²SCAN in VASP, lined up by the atoms' potentials in each slab's middle, and followed to the interface along any field there.", "check_against_measurements": {"summary": "The valence offsets were compared with published measurements on 103 pairs, whatever face was measured, and the conduction offsets on 40, many of them derived from measured gaps. They were 0.91 and 0.93 eV off (root mean square). Half of the valence offsets were within 0.38 eV, but 19 missed by over 1 eV, and the worst by 3.9 eV. Sorted afterwards, those with a face that is said to be made neutral by a partly filled plane, or with a warning of a field, did no better than predicting no change, and those with a gap of over 6 eV were about 1.2 eV off. The work and the dipole are unchecked. About a fifth of the library was added after this comparison: most of its magnets, ordered alloys and semimetals, every crystal of over 24 atoms, and those with Pr, Nd or a noble gas.", "properties": {"valence offset": {"bar": "missed, with a mean error in a change of 0.92 eV, against a bar of 0.35 and 1.76 for predicting no change", "least_change_taken_as_resolved": "0.95 eV"}, "conduction offset": {"bar": "missed, with a mean error in a change of 0.70 eV, against a bar of 0.35 and 1.42 for predicting no change", "least_change_taken_as_resolved": "0.95 eV"}}}, "warnings": ["Nothing tests how far the two crystals would react in time, or whether this interface could be grown. Other faces, endings or oxygen contents can give very different values."], "caution": "Some of these results are doubtful; see the notes after them.", "substrate": {"formula": "ZnO", "space_group": "P6_3mc", "lattice_lengths_A": [3.232, 3.232, 5.202], "face": "(10-10)", "cells_in_the_ending": 1, "outer_planes_before_relaxing": "ZnO, ZnO at 0.9 Å, ZnO at 2.8 Å", "on_the_relaxed_bare_face": "each element's outermost atom lies at a depth of 0.0 Å for O and 0.3 Å for Zn", "hse06_gap_eV": 2.52, "r2scan_rvv10_gap_without_spin_orbit_coupling_eV": 1.19, "spin_orbit_coupling_included": true, "bare_ionisation_energy_eV": 7.07, "bare_electron_affinity_eV": 4.55}, "film": {"formula": "Li3P", "space_group": "P6_3/mmc", "lattice_lengths_A": [4.221, 4.221, 7.534], "face": "(10-11)", "cells_in_the_ending": 1, "outer_planes_before_relaxing": "Li, Li₂ at 0.5 Å, P at 1.1 Å, P at 1.6 Å", "on_the_relaxed_bare_face": "each element's outermost atom lies at a depth of 0.0 Å for Li and 0.8 Å for P", "note": "The lattice lengths are the unstrained crystal's, and the bare levels the strained film's.", "hse06_gap_eV": 1.28, "r2scan_rvv10_gap_without_spin_orbit_coupling_eV": 1.05, "spin_orbit_coupling_included": false, "bare_ionisation_energy_eV": 3.32, "bare_electron_affinity_eV": 2.04}, "fit": "2 cells of Li₃P(10-11) on 4 of ZnO(10-10), with [1-210] along [2-42-3], in 67.3 Å² and 240 atoms; the film is strained by −0.5% and −4.4% in the plane and +1.1% along its normal", "values": {"valence_offset_eV": 2.08, "conduction_offset_eV": 0.84, "work_of_separation_J_per_m2": 1.53, "shortest_distance_across_A": 1.86, "interface_dipole_eV": -1.68, "alignment": "staggered (type II), with the lower conduction edge in ZnO and the higher valence edge in Li₃P"}, "standard_errors": {"work_of_separation_J_per_m2": 0.02, "valence_offset_eV": 0.2, "conduction_offset_eV": 0.2, "interface_dipole_eV": 0.2, "shortest_distance_across_A": 0.01}, "definitions": {"valence_offset_eV": "The film's valence edge less the substrate's.", "conduction_offset_eV": "The film's conduction edge less the substrate's.", "work_of_separation_J_per_m2": "The energy to part the interface into two relaxed slabs, with the film still strained.", "shortest_distance_across_A": "The shortest distance between an atom of the substrate and one of the film.", "interface_dipole_eV": "How far joining raises the film's levels against the substrate's, from where a common vacuum level puts them.", "standard_errors": "Rough allowances for tied endings, a field in a slab, charge in r²SCAN's bands or a semimetal's gap on the k-mesh. They aren't statistical, and leave out the method's own error."}, "search": ["the learned potential PET-MAD, with D3's dispersion, relaxed 48 placings of 3 pairs of endings, and has a work of separation of 1.69 J/m² for this one", "ZnO ends, before relaxing and in one cell of its face, in ZnO, ZnO at 0.9 Å, ZnO at 2.8 Å", "Li₃P ends, before relaxing and in one cell of its face, in Li, Li₂ at 0.5 Å, P at 1.1 Å, P at 1.6 Å"], "other_endings": ["in the same DFT with Li₃P ending in Li, Li₂ at 1.1 Å, P at 1.6 Å, P at 2.2 Å, which ranks 0.00 J/m² behind: valence offset +2.16 eV, conduction offset +0.92 eV, dipole −1.67 eV and work of separation 1.56 J/m², with a bare ionisation energy of 3.25 eV for Li₃P and Li–O nearest across (its joined cell's furthest atom, of Li, moved 2.25 Å; less sure, for charge in r²SCAN's own bands, a rearranged joined cell and a rearranged bare slab)", "in the same DFT with Li₃P ending in Li, P at 1.1 Å, Li at 1.6 Å, Li at 2.2 Å (the cut goes through a plane of Li₂, and leaves it partly filled, with Li), which ranks 0.51 J/m² behind: valence offset +2.13 eV, conduction offset +0.89 eV, dipole −1.25 eV and work of separation 1.13 J/m², with a bare ionisation energy of 3.70 eV for Li₃P and Li–O nearest across (its joined cell's furthest atom, of Li, moved 1.85 Å; less sure, for charge in r²SCAN's own bands, a rearranged joined cell and the start of a reaction or of mixing)", "another pair of endings ties with the first, in this ranking or in the potential's alone, so its values could have come first"], "bonding": "shortest distance across 1.86 Å (Li–O, the film's atom first); contacts within 1.17 times their covalent radii and 0.7 Å of both atoms' shortest: Li–O 8.9 per nm² at 1.86–2.05 Å, P–Zn 4.5 per nm² at 2.35–2.49 Å, Li–Zn 4.5 per nm² at 2.46–2.62 Å", "structure": {"cell_A": [[6.464, 5.202, 0.0], [-6.464, 5.202, 0.0], [0.0, 0.0, 57.6]], "symbols": "Zn O Zn O Zn O Zn O Zn O Zn O Zn O Zn O Zn O Zn O Zn O Zn O Zn O Zn O Zn O Zn O Zn O Zn O Zn O Zn O Zn O Zn O Zn O Zn O Zn O Zn O Zn O Zn O Zn O Zn O Zn O Zn O Zn O Zn O Zn O Zn O Zn O Zn O Zn O Zn O Zn O Zn O Zn O Zn O Zn O Zn O Zn O Zn O Zn O Zn O Zn O Zn O Zn O Zn O Zn O Zn O Zn O Zn O Zn O Zn O Zn O Zn O Zn O Zn O Li Li Li P P Li Li Li Li Li Li P P Li Li Li Li Li Li P P Li Li Li Li Li Li P P Li Li Li Li Li Li P P Li Li Li Li Li Li P P Li Li Li Li Li Li P P Li Li Li Li Li Li P P Li Li Li Li Li Li P P Li Li Li Li Li Li P P Li Li Li Li Li Li P P Li Li Li Li Li Li P P Li Li Li Li Li Li P P Li Li Li Li Li Li P P Li Li Li", "substrate_atoms": 128, "positions_from_the_learned_potential_A": [[-1.62, 5.03, 7.12], [-1.62, 8.42, 6.8], [-0.0, 7.81, 7.6], [-0.01, 5.85, 7.72], [-0.0, 5.19, 9.63], [-0.0, 8.44, 9.55], [-1.62, 7.83, 10.47], [-1.62, 5.85, 10.5], [-1.62, 5.2, 12.36], [-1.62, 8.43, 12.36], [-0.0, 7.8, 13.29], [-0.0, 5.83, 13.29], [-0.0, 5.2, 15.16], [-0.0, 8.43, 15.16], [-1.62, 7.8, 16.09], [-1.62, 5.83, 16.09], [-1.62, 5.2, 17.96], [-1.62, 8.43, 17.96], [-0.0, 7.8, 18.89], [-0.0, 5.83, 18.89], [-0.0, 5.2, 20.75], [-0.0, 8.43, 20.75], [-1.62, 7.8, 21.69], [-1.62, 5.83, 21.69], [-1.63, 5.17, 23.52], [-1.63, 8.4, 23.61], [3.14, 2.54, 24.42], [-3.22, 5.77, 24.51], [-0.05, 5.18, 26.33], [0.21, 8.52, 26.2], [-1.58, 8.07, 26.53], [-1.6, 6.18, 27.12], [-4.86, 5.03, 7.12], [1.61, 3.22, 6.8], [3.23, 2.61, 7.6], [-3.24, 5.85, 7.72], [-3.23, 5.19, 9.63], [3.23, 3.23, 9.55], [1.62, 2.62, 10.47], [-4.85, 5.85, 10.5], [-4.85, 5.2, 12.36], [1.62, 3.23, 12.36], [3.23, 2.6, 13.29], [-3.23, 5.83, 13.29], [-3.23, 5.2, 15.16], [3.23, 3.23, 15.16], [1.62, 2.6, 16.09], [-4.85, 5.83, 16.09], [-4.85, 5.2, 17.96], [1.62, 3.23, 17.96], [3.23, 2.6, 18.89], [-3.23, 5.83, 18.89], [-3.23, 5.2, 20.75], [3.23, 3.23, 20.75], [1.62, 2.6, 21.69], [-4.85, 5.83, 21.69], [-4.81, 5.18, 23.51], [1.56, 3.22, 23.56], [-0.04, 2.64, 24.55], [0.06, 0.67, 24.4], [-3.12, 5.13, 26.36], [3.03, 3.2, 26.32], [1.43, 2.77, 27.53], [-4.68, 5.91, 27.39], [1.61, 5.03, 7.12], [1.61, 8.42, 6.8], [-3.23, 2.61, 7.6], [3.23, 5.85, 7.72], [3.23, 5.19, 9.63], [-3.23, 3.23, 9.55], [1.62, 7.83, 10.47], [1.61, 5.85, 10.5], [1.62, 5.2, 12.36], [1.62, 8.43, 12.36], [-3.23, 2.6, 13.29], [3.23, 5.83, 13.29], [3.23, 5.2, 15.16], [-3.23, 3.23, 15.16], [1.62, 7.8, 16.09], [1.62, 5.83, 16.09], [1.62, 5.2, 17.96], [1.62, 8.43, 17.96], [-3.23, 2.6, 18.89], [3.23, 5.83, 18.89], [3.23, 5.2, 20.75], [-3.23, 3.23, 20.75], [1.62, 7.8, 21.69], [1.62, 5.83, 21.69], [1.61, 5.19, 23.52], [1.69, 8.42, 23.55], [0.08, 7.74, 24.36], [-0.01, 5.78, 24.46], [3.1, 5.18, 26.24], [-3.19, 3.16, 26.54], [1.56, 7.86, 27.47], [1.56, 5.91, 27.16], [4.84, 5.03, 7.12], [-1.62, 3.22, 6.8], [-0.0, 2.61, 7.6], [-0.01, 0.64, 7.72], [-0.0, 10.4, 9.63], [-0.0, 3.23, 9.55], [-1.62, 2.62, 10.47], [4.85, 5.85, 10.5], [4.85, 5.2, 12.36], [-1.62, 3.23, 12.36], [-0.0, 2.6, 13.29], [-0.0, 0.63, 13.29], [-0.0, 0.0, 15.16], [-0.0, 3.23, 15.16], [-1.62, 2.6, 16.09], [4.85, 5.83, 16.09], [4.85, 5.2, 17.96], [-1.62, 3.23, 17.96], [-0.0, 2.6, 18.89], [-0.0, 0.63, 18.89], [-0.0, 0.0, 20.75], [-0.0, 3.23, 20.75], [-1.62, 2.6, 21.69], [4.85, 5.83, 21.69], [4.87, 5.21, 23.56], [-1.64, 3.21, 23.58], [-3.22, 2.61, 24.59], [3.22, 5.84, 24.41], [-6.16, 5.31, 26.24], [-0.19, 3.17, 26.49], [-1.71, 2.12, 27.45], [4.92, 5.4, 26.9], [-4.31, 5.11, 50.8], [-0.78, 3.59, 50.51], [5.4, 5.77, 50.75], [-3.15, 3.26, 49.91], [0.76, 1.6, 49.56], [1.32, 7.67, 48.9], [-1.91, 1.63, 48.73], [-4.44, 4.99, 48.27], [5.92, 4.98, 47.97], [-3.17, 3.27, 47.23], [0.14, 2.34, 47.24], [0.72, 8.48, 46.69], [-1.83, 1.51, 46.14], [-4.42, 4.96, 45.61], [-1.19, 4.08, 45.61], [5.93, 4.94, 45.06], [0.1, 2.35, 44.5], [0.76, 8.41, 43.94], [-2.47, 2.33, 43.94], [-5.04, 5.79, 43.41], [-1.16, 4.04, 42.82], [5.96, 4.9, 42.29], [-3.73, 4.02, 42.29], [0.16, 2.27, 41.73], [-2.44, 2.29, 41.17], [-5.01, 5.74, 40.62], [1.45, 7.47, 40.62], [5.35, 5.73, 40.08], [-3.7, 3.98, 39.5], [0.19, 2.23, 38.97], [0.19, 9.16, 38.96], [-2.38, 2.21, 38.41], [1.49, 7.43, 37.85], [5.38, 5.68, 37.29], [-4.32, 4.81, 37.29], [-0.42, 3.06, 36.76], [0.22, 9.12, 36.17], [-2.35, 2.17, 35.64], [0.89, 1.3, 35.64], [1.54, 7.35, 35.09], [-4.28, 4.77, 34.52], [-0.39, 3.02, 33.97], [-0.39, 9.95, 33.97], [-3.02, 3.01, 33.49], [0.9, 1.24, 32.9], [1.55, 7.36, 32.26], [4.78, 6.56, 32.29], [-4.12, 4.78, 31.89], [-0.37, 9.88, 31.25], [-3.16, 3.08, 30.47], [0.38, 1.92, 30.64], [0.81, 8.13, 29.83], [4.72, 6.59, 29.76], [-4.51, 4.97, 29.01], [-0.86, 3.69, 29.35], [5.51, 4.72, 28.54], [-1.07, 7.71, 50.8], [2.45, 6.19, 50.51], [2.17, 3.17, 50.75], [0.08, 5.86, 49.91], [3.99, 4.2, 49.56], [-1.91, 5.07, 48.9], [1.32, 4.23, 48.73], [-1.21, 7.59, 48.27], [2.69, 2.38, 47.97], [0.07, 5.87, 47.23], [3.38, 4.94, 47.24], [-2.51, 5.88, 46.69], [1.4, 4.11, 46.14], [-1.19, 7.56, 45.61], [2.04, 6.68, 45.61], [2.7, 2.34, 45.06], [3.34, 4.95, 44.5], [-2.47, 5.81, 43.94], [0.76, 4.93, 43.94], [-1.8, 8.39, 43.41], [2.07, 6.65, 42.82], [2.73, 2.3, 42.29], [-0.5, 6.62, 42.29], [3.39, 4.88, 41.73], [0.8, 4.89, 41.17], [-1.78, 8.35, 40.62], [-1.78, 4.87, 40.62], [2.12, 3.12, 40.08], [-0.47, 6.58, 39.5], [3.42, 4.84, 38.97], [-3.04, 6.56, 38.96], [0.85, 4.81, 38.41], [-1.74, 4.83, 37.85], [2.15, 3.08, 37.29], [-1.09, 7.41, 37.29], [2.81, 5.66, 36.76], [-3.01, 6.52, 36.17], [0.88, 4.77, 35.64], [4.12, 3.9, 35.64], [-1.69, 4.75, 35.09], [-1.05, 7.37, 34.52], [2.84, 5.62, 33.97], [-3.63, 7.35, 33.97], [0.3, 5.59, 33.42], [4.17, 3.84, 32.86], [-1.63, 4.61, 32.35], [1.59, 3.75, 32.35], [-1.09, 7.24, 31.62], [-3.57, 7.29, 31.2], [0.35, 5.47, 30.8], [3.53, 4.69, 30.69], [-2.31, 5.45, 30.28], [1.64, 3.64, 29.68], [-0.62, 6.4, 28.68], [2.33, 5.83, 28.84], [-3.06, 6.72, 28.34]], "relaxed_positions_A": [[-1.62, 5.03, 7.12], [-1.62, 8.42, 6.8], [-0.0, 7.81, 7.6], [-0.01, 5.85, 7.72], [-0.0, 5.19, 9.63], [-0.0, 8.44, 9.55], [-1.62, 7.83, 10.47], [-1.62, 5.85, 10.5], [-1.62, 5.2, 12.36], [-1.62, 8.43, 12.36], [0.0, 7.8, 13.29], [0.0, 5.83, 13.29], [0.0, 5.2, 15.16], [0.0, 8.43, 15.16], [-1.62, 7.8, 16.09], [-1.62, 5.83, 16.09], [-1.62, 5.2, 17.96], [-1.62, 8.43, 17.96], [0.0, 7.8, 18.89], [0.0, 5.83, 18.89], [0.0, 5.2, 20.75], [0.0, 8.43, 20.75], [-1.62, 7.8, 21.69], [-1.62, 5.83, 21.69], [-1.62, 5.18, 23.53], [-1.63, 8.4, 23.6], [3.14, 2.53, 24.43], [-3.23, 5.77, 24.51], [-0.05, 5.2, 26.35], [0.22, 8.52, 26.19], [-1.58, 8.11, 26.55], [-1.6, 6.21, 27.12], [-4.86, 5.03, 7.12], [1.61, 3.22, 6.8], [3.23, 2.61, 7.6], [-3.24, 5.85, 7.72], [-3.23, 5.19, 9.63], [3.23, 3.23, 9.55], [1.62, 2.62, 10.47], [-4.85, 5.85, 10.5], [-4.85, 5.2, 12.36], [1.62, 3.23, 12.36], [3.23, 2.6, 13.29], [-3.23, 5.83, 13.29], [-3.23, 5.2, 15.16], [3.23, 3.23, 15.16], [1.62, 2.6, 16.09], [-4.85, 5.83, 16.09], [-4.85, 5.2, 17.96], [1.62, 3.23, 17.96], [3.23, 2.6, 18.89], [-3.23, 5.83, 18.89], [-3.23, 5.2, 20.75], [3.23, 3.23, 20.75], [1.62, 2.6, 21.69], [-4.85, 5.83, 21.69], [-4.82, 5.18, 23.52], [1.56, 3.23, 23.55], [-0.04, 2.65, 24.55], [0.06, 0.69, 24.39], [-3.12, 5.14, 26.38], [3.02, 3.2, 26.3], [1.42, 2.77, 27.52], [-4.69, 5.92, 27.4], [1.61, 5.03, 7.12], [1.61, 8.42, 6.8], [-3.23, 2.61, 7.6], [3.23, 5.85, 7.72], [3.23, 5.19, 9.63], [-3.23, 3.23, 9.55], [1.62, 7.83, 10.47], [1.61, 5.85, 10.5], [1.62, 5.2, 12.36], [1.62, 8.43, 12.36], [-3.23, 2.6, 13.29], [3.23, 5.83, 13.29], [3.23, 5.2, 15.16], [-3.23, 3.23, 15.16], [1.62, 7.8, 16.09], [1.62, 5.83, 16.09], [1.62, 5.2, 17.96], [1.62, 8.43, 17.96], [-3.23, 2.6, 18.89], [3.23, 5.83, 18.89], [3.23, 5.2, 20.75], [-3.23, 3.23, 20.75], [1.62, 7.8, 21.69], [1.62, 5.83, 21.69], [1.62, 5.19, 23.53], [1.68, 8.42, 23.54], [0.08, 7.74, 24.37], [-0.01, 5.78, 24.46], [3.1, 5.19, 26.25], [-3.19, 3.17, 26.52], [1.56, 7.87, 27.47], [1.57, 5.93, 27.16], [4.84, 5.03, 7.12], [-1.62, 3.22, 6.8], [-0.0, 2.61, 7.6], [-0.01, 0.64, 7.72], [-0.0, 10.4, 9.63], [-0.0, 3.23, 9.55], [-1.62, 2.62, 10.47], [4.85, 5.85, 10.5], [4.85, 5.2, 12.36], [-1.62, 3.23, 12.36], [0.0, 2.6, 13.29], [0.0, 0.63, 13.29], [0.0, 0.0, 15.16], [0.0, 3.23, 15.16], [-1.62, 2.6, 16.09], [4.85, 5.83, 16.09], [4.85, 5.2, 17.96], [-1.62, 3.23, 17.96], [0.0, 2.6, 18.89], [0.0, 0.63, 18.89], [0.0, 0.0, 20.75], [0.0, 3.23, 20.75], [-1.62, 2.6, 21.69], [4.85, 5.83, 21.69], [4.87, 5.21, 23.57], [-1.64, 3.21, 23.57], [-3.22, 2.61, 24.59], [3.23, 5.85, 24.41], [-6.16, 5.32, 26.23], [-0.2, 3.19, 26.48], [-1.71, 2.11, 27.44], [4.93, 5.38, 26.91], [-4.33, 5.14, 50.87], [-0.81, 3.62, 50.58], [5.37, 5.8, 50.82], [-3.17, 3.29, 49.98], [0.74, 1.63, 49.63], [1.3, 7.7, 48.97], [-1.93, 1.66, 48.8], [-4.47, 5.02, 48.33], [5.9, 5.01, 48.04], [-3.19, 3.3, 47.3], [0.12, 2.37, 47.31], [0.69, 8.51, 46.76], [-1.86, 1.54, 46.21], [-4.45, 4.99, 45.68], [-1.21, 4.11, 45.68], [5.91, 4.97, 45.13], [0.08, 2.38, 44.56], [0.74, 8.44, 44.01], [-2.49, 2.36, 44.01], [-5.06, 5.82, 43.47], [-1.19, 4.07, 42.89], [5.94, 4.93, 42.36], [-3.75, 4.05, 42.35], [0.13, 2.3, 41.8], [-2.46, 2.32, 41.24], [-5.04, 5.77, 40.69], [1.43, 7.5, 40.68], [5.33, 5.76, 40.15], [-3.73, 4.01, 39.56], [0.17, 2.26, 39.03], [0.17, 9.19, 39.03], [-2.41, 2.24, 38.48], [1.46, 7.46, 37.91], [5.35, 5.71, 37.36], [-4.34, 4.84, 37.36], [-0.44, 3.09, 36.83], [0.2, 9.15, 36.24], [-2.37, 2.2, 35.71], [0.86, 1.33, 35.71], [1.52, 7.38, 35.15], [-4.31, 4.8, 34.59], [-0.42, 3.05, 34.04], [-0.42, 9.98, 34.04], [-3.04, 3.03, 33.55], [0.88, 1.26, 32.94], [1.55, 7.36, 32.29], [4.75, 6.58, 32.33], [-4.1, 4.81, 31.96], [-0.35, 9.88, 31.3], [-3.19, 3.09, 30.44], [0.36, 1.93, 30.69], [0.8, 8.13, 29.82], [4.71, 6.59, 29.76], [-4.52, 4.99, 29.04], [-0.86, 3.69, 29.35], [5.57, 4.74, 28.56], [-1.1, 7.74, 50.87], [2.43, 6.22, 50.58], [2.14, 3.2, 50.82], [0.06, 5.89, 49.98], [3.97, 4.23, 49.63], [-1.94, 5.1, 48.97], [1.3, 4.26, 48.8], [-1.23, 7.62, 48.33], [2.67, 2.41, 48.04], [0.04, 5.9, 47.3], [3.35, 4.97, 47.31], [-2.54, 5.91, 46.76], [1.37, 4.14, 46.21], [-1.22, 7.59, 45.68], [2.02, 6.71, 45.68], [2.67, 2.37, 45.13], [3.31, 4.98, 44.56], [-2.5, 5.84, 44.01], [0.74, 4.96, 44.01], [-1.83, 8.42, 43.47], [2.04, 6.68, 42.89], [2.71, 2.33, 42.36], [-0.52, 6.65, 42.35], [3.37, 4.9, 41.8], [0.77, 4.92, 41.24], [-1.8, 8.38, 40.69], [-1.8, 4.9, 40.68], [2.1, 3.15, 40.15], [-0.5, 6.61, 39.56], [3.4, 4.87, 39.03], [-3.06, 6.59, 39.03], [0.83, 4.84, 38.48], [-1.77, 4.86, 37.91], [2.12, 3.11, 37.36], [-1.11, 7.44, 37.36], [2.79, 5.69, 36.83], [-3.04, 6.55, 36.24], [0.86, 4.8, 35.71], [4.09, 3.93, 35.71], [-1.71, 4.78, 35.15], [-1.08, 7.4, 34.59], [2.81, 5.65, 34.04], [-3.65, 7.38, 34.04], [0.28, 5.61, 33.46], [4.15, 3.86, 32.89], [-1.62, 4.58, 32.37], [1.59, 3.77, 32.39], [-1.11, 7.23, 31.68], [-3.59, 7.29, 31.23], [0.35, 5.46, 30.83], [3.56, 4.66, 30.68], [-2.31, 5.45, 30.3], [1.64, 3.64, 29.69], [-0.64, 6.41, 28.71], [2.3, 5.85, 28.86], [-3.07, 6.75, 28.35]], "largest_force_eV_per_A": 0.038}, "notes_on_the_results": {"warnings": ["In r²SCAN's narrower gaps the two crystals' bands overlap, so charge that passes between them may make the offsets too small."]}, "run_times": ["structure search with the learned potential PET-MAD and D3 (240 atoms): 514 s on 16 vCPUs (AMD EPYC).", "r²SCAN+rVV10 potentials and edges of a bulk crystal in our DFT code, 2 runs (4 to 8 atoms): 4 s each on 16 vCPUs (AMD EPYC).", "HSE06 band edges of a bulk crystal in our DFT code, 2 runs (4 to 8 atoms): 5 to 13 s each on 16 vCPUs (AMD EPYC, Intel Xeon).", "r²SCAN+rVV10 relaxation of a slab in our DFT code, 7 runs (112 to 240 atoms): 44 to 473 s each on 16 vCPUs (AMD EPYC).", "r²SCAN+rVV10 single point of a slab in our DFT code, 3 runs (240 atoms): 196 to 278 s each on 60 vCPUs (AMD EPYC, Intel Xeon).", "r²SCAN+rVV10 single point of a slab in our DFT code, 4 runs (112 to 128 atoms): 61 to 134 s each on 16 vCPUs (AMD EPYC)."]}